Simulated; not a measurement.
{"formula": "Ba5Rh3N3", "space_group": "P-62m", "property": "Bader charges", "method": {"name": "r²SCAN, with Bader's analysis of the density", "program": "our DFT code", "known_error": "In our tests on over 100 crystals, our DFT code's and VASP's mean charges of an element differed by 0.01 e in the median, and by about 0.3 e at most, in perchlorates, where our DFT code's match a calculation with all the electrons."}, "notes": ["Sites are numbered by element in the order of the structure's list, and are given only where an element's atoms differ by 0.05 e or more.", "A Bader charge is not an oxidation state: in a salt it's usually smaller, and in an alloy it also counts how the atoms share the space.", "Our own script averages the atoms' charges, and gives any maximum of the density on a bond between two like atoms of a non-metal or metalloid to those atoms.", "Electrons between the atoms, as in an electride, count as an atom's unless the density has a maximum there."], "structure": {"cell": {"a": 8.988, "c": 3.79}, "sites": [["Ba", "2c", "1/3", "2/3", 0], ["Ba", "3f", 0.2525, 0, 0], ["Rh", "3g", 0.6296, 0, 0.5], ["N", "3f", 0.6296, 0, 0]], "relaxed_in": "r²SCAN", "starting_structure": "a guess, made by putting other elements into another crystal's structure, and relaxing or resizing it with learned potentials"}, "values": {"mean_charges_e": {"Ba": 1.12, "Rh": -0.56, "N": -1.31}, "charges_of_unlike_sites_e": {"Ba1": 1.16, "Ba2": 1.1}, "mean_basin_volumes_Å3": {"Ba": 27.7, "Rh": 29.4, "N": 12.9}}, "ground_state": {"method": "r²SCAN", "program": "our DFT code", "energy_above_hull_meV_per_atom": 5, "magnetic_order": "none"}, "run_times": {"this_property": ["Our DFT code, r²SCAN single point with Bader charges (11 atoms, 468 k-points): 37 s on 4 vCPUs (AMD EPYC)."]}}